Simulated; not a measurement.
{"series": "Wet etching by HF with H₃O⁺, with 3 further water molecules: Si–H, with H or GeH₃ on the centre", "what_changes": "the number of GeH₃ groups on the centre", "about": "These values are gathered from the members' own records, and the series may have further members that aren't given here. A pair of members is compared in the methods that have both. The methods disagree on it if two put it in opposite orders, each by more than any stated margin, and it's otherwise too close to tell if one is within that margin. Signs are counted likewise. A percentage is null where the mean size is within the margin. Agreement between methods doesn't show that they're right.", "quantities": [{"quantity": "the free-energy barrier at 25 °C, in kJ/mol, as the largest rise from the separate reactants, their complex or an intermediate", "methods_and_checks": ["Each cluster is a free molecule, whose name gives the bond that breaks after a dash, or as atoms 1 and 2 of its SMILES, and one step's rate isn't a film's etch rate. The functionals' values are def2-TZVPD single points by PySCF 2.15.1, in SMD water unless another continuum is named, on B3LYP-D4's structures, which a learned potential proposed, and with B3LYP-D4's vibrations. Any CCSD(T) is Psi4 1.11's DLPNO, with MP2's correction to the basis limit and ωB97M-V's solvation. The separate reactants are the cluster alone, and the etchant with its waters, each at 1 mol/L but for water, which is pure. Every method's barrier is along the path whose top is the lowest found by ωB97M-V, though it may start from a minimum beside that path, and every method's highest free energy is on that same path, which needn't be the lowest by the other methods. These calculations missed their check against measurements. ωB97M-V's barriers are 13 kJ/mol (17%) off on average for molecules in water, and order 49 of 53 clearly different pairs rightly, but its differences are about as far off as the measured ones are large. Against films' etch rates it's 27 kJ/mol (30%) off for Si, Ge and their compounds, and 44 (54%) too low for metals' oxides. It orders only 24 of 35 clear pairs of films rightly, and wrongly makes nitride faster than silica in dilute HF, and Ge slower than Si in H₂O₂.", "The etchant's parts start together, and the cost of bringing them together from a dilute bath is left out."], "members": [{"member": "SiH₃–H", "note": "Direct. Its zero leaves out the coming together of HF and H₃O⁺ from a dilute bath, whose free energy is +21 kJ/mol by ωB97M-V at 1 mol/L, from three waters round each.", "ωB97M-V": 96.2, "PBE0-D3(BJ)": 91.7, "r²SCAN-D4": 85.6, "LC-ωPBE-D3(BJ)": 98.2, "CCSD(T)": 104.5, "ωB97M-V in C-PCM": 109.9}, {"member": "SiH₂(GeH₃)–H", "note": "Direct. Its zero leaves out the coming together of HF and H₃O⁺ from a dilute bath, whose free energy is +21 kJ/mol by ωB97M-V at 1 mol/L, from three waters round each.", "ωB97M-V": 97.9, "PBE0-D3(BJ)": 94.3, "r²SCAN-D4": 86.5, "LC-ωPBE-D3(BJ)": 99.7, "CCSD(T)": 108.0, "ωB97M-V in C-PCM": 111.2}, {"member": "SiH(GeH₃)₂–H", "note": "Direct. Its zero leaves out the coming together of HF and H₃O⁺ from a dilute bath, whose free energy is +21 kJ/mol by ωB97M-V at 1 mol/L, from three waters round each.", "ωB97M-V": 100.6, "PBE0-D3(BJ)": 97.5, "r²SCAN-D4": 89.7, "LC-ωPBE-D3(BJ)": 102.7, "ωB97M-V in C-PCM": 114.0}, {"member": "Si(GeH₃)₃–H", "note": "Direct. Its zero leaves out the coming together of HF and H₃O⁺ from a dilute bath, whose free energy is +21 kJ/mol by ωB97M-V at 1 mol/L, from three waters round each.", "ωB97M-V": 108.8, "PBE0-D3(BJ)": 108.6, "r²SCAN-D4": 99.2, "LC-ωPBE-D3(BJ)": 111.8, "ωB97M-V in C-PCM": 128.2}], "agreement": {"margin": 4.0, "all methods": {"on_each_member's_sign": {"agree": 4, "disagree": 0}, "on_each_pair's_order": {"agree": 4, "disagree": 0, "too_close_to_tell": 2}}, "PBE0-D3(BJ) against ωB97M-V": {"on_each_member's_sign": {"agree": 4, "disagree": 0}, "on_each_pair's_order": {"agree": 4, "disagree": 0, "too_close_to_tell": 2}, "mean_difference": -2.85, "mean_absolute_difference_as_percent_of_the_mean_size": 2.8, "mean_absolute_difference_in_changes_between_members_as_percent_of_their_mean_size": 33.1}, "r²SCAN-D4 against ωB97M-V": {"on_each_member's_sign": {"agree": 4, "disagree": 0}, "on_each_pair's_order": {"agree": 4, "disagree": 0, "too_close_to_tell": 2}, "mean_difference": -10.6, "mean_absolute_difference_as_percent_of_the_mean_size": 10.5, "mean_absolute_difference_in_changes_between_members_as_percent_of_their_mean_size": 14.1}, "LC-ωPBE-D3(BJ) against ωB97M-V": {"on_each_member's_sign": {"agree": 4, "disagree": 0}, "on_each_pair's_order": {"agree": 4, "disagree": 0, "too_close_to_tell": 2}, "mean_difference": 2.23, "mean_absolute_difference_as_percent_of_the_mean_size": 2.2, "mean_absolute_difference_in_changes_between_members_as_percent_of_their_mean_size": 9.1}, "ωB97M-V in C-PCM against ωB97M-V": {"on_each_member's_sign": {"agree": 4, "disagree": 0}, "on_each_pair's_order": {"agree": 4, "disagree": 0, "too_close_to_tell": 2}, "mean_difference": 14.9, "mean_absolute_difference_as_percent_of_the_mean_size": 14.8, "mean_absolute_difference_in_changes_between_members_as_percent_of_their_mean_size": 45.9}, "CCSD(T) against ωB97M-V": {"on_each_member's_sign": {"agree": 2, "disagree": 0}, "on_each_pair's_order": {"agree": 0, "disagree": 0, "too_close_to_tell": 1}, "mean_difference": 9.2, "mean_absolute_difference_as_percent_of_the_mean_size": 9.5, "mean_absolute_difference_in_changes_between_members_as_percent_of_their_mean_size": null}}}, {"quantity": "the path's highest free energy above the separate reactants at 25 °C, in kJ/mol", "methods_and_checks": ["Each cluster is a free molecule, whose name gives the bond that breaks after a dash, or as atoms 1 and 2 of its SMILES, and one step's rate isn't a film's etch rate. The functionals' values are def2-TZVPD single points by PySCF 2.15.1, in SMD water unless another continuum is named, on B3LYP-D4's structures, which a learned potential proposed, and with B3LYP-D4's vibrations. Any CCSD(T) is Psi4 1.11's DLPNO, with MP2's correction to the basis limit and ωB97M-V's solvation. The separate reactants are the cluster alone, and the etchant with its waters, each at 1 mol/L but for water, which is pure. Every method's barrier is along the path whose top is the lowest found by ωB97M-V, though it may start from a minimum beside that path, and every method's highest free energy is on that same path, which needn't be the lowest by the other methods. These calculations missed their check against measurements. ωB97M-V's barriers are 13 kJ/mol (17%) off on average for molecules in water, and order 49 of 53 clearly different pairs rightly, but its differences are about as far off as the measured ones are large. Against films' etch rates it's 27 kJ/mol (30%) off for Si, Ge and their compounds, and 44 (54%) too low for metals' oxides. It orders only 24 of 35 clear pairs of films rightly, and wrongly makes nitride faster than silica in dilute HF, and Ge slower than Si in H₂O₂.", "The etchant's parts start together, and the cost of bringing them together from a dilute bath is left out."], "members": [{"member": "SiH₃–H", "ωB97M-V": 96.2, "PBE0-D3(BJ)": 91.7, "r²SCAN-D4": 85.6, "LC-ωPBE-D3(BJ)": 98.2, "CCSD(T)": 104.5, "ωB97M-V in C-PCM": 109.9}, {"member": "SiH₂(GeH₃)–H", "ωB97M-V": 97.9, "PBE0-D3(BJ)": 94.3, "r²SCAN-D4": 86.5, "LC-ωPBE-D3(BJ)": 99.7, "CCSD(T)": 108.0, "ωB97M-V in C-PCM": 111.2}, {"member": "SiH(GeH₃)₂–H", "ωB97M-V": 100.6, "PBE0-D3(BJ)": 97.5, "r²SCAN-D4": 89.7, "LC-ωPBE-D3(BJ)": 102.7, "ωB97M-V in C-PCM": 114.0}, {"member": "Si(GeH₃)₃–H", "ωB97M-V": 108.8, "PBE0-D3(BJ)": 108.6, "r²SCAN-D4": 99.2, "LC-ωPBE-D3(BJ)": 111.8, "ωB97M-V in C-PCM": 128.2}], "agreement": {"margin": 4.0, "all methods": {"on_each_member's_sign": {"agree": 4, "disagree": 0}, "on_each_pair's_order": {"agree": 4, "disagree": 0, "too_close_to_tell": 2}}, "PBE0-D3(BJ) against ωB97M-V": {"on_each_member's_sign": {"agree": 4, "disagree": 0}, "on_each_pair's_order": {"agree": 4, "disagree": 0, "too_close_to_tell": 2}, "mean_difference": -2.85, "mean_absolute_difference_as_percent_of_the_mean_size": 2.8, "mean_absolute_difference_in_changes_between_members_as_percent_of_their_mean_size": 33.1}, "r²SCAN-D4 against ωB97M-V": {"on_each_member's_sign": {"agree": 4, "disagree": 0}, "on_each_pair's_order": {"agree": 4, "disagree": 0, "too_close_to_tell": 2}, "mean_difference": -10.6, "mean_absolute_difference_as_percent_of_the_mean_size": 10.5, "mean_absolute_difference_in_changes_between_members_as_percent_of_their_mean_size": 14.1}, "LC-ωPBE-D3(BJ) against ωB97M-V": {"on_each_member's_sign": {"agree": 4, "disagree": 0}, "on_each_pair's_order": {"agree": 4, "disagree": 0, "too_close_to_tell": 2}, "mean_difference": 2.23, "mean_absolute_difference_as_percent_of_the_mean_size": 2.2, "mean_absolute_difference_in_changes_between_members_as_percent_of_their_mean_size": 9.1}, "ωB97M-V in C-PCM against ωB97M-V": {"on_each_member's_sign": {"agree": 4, "disagree": 0}, "on_each_pair's_order": {"agree": 4, "disagree": 0, "too_close_to_tell": 2}, "mean_difference": 14.9, "mean_absolute_difference_as_percent_of_the_mean_size": 14.8, "mean_absolute_difference_in_changes_between_members_as_percent_of_their_mean_size": 45.9}, "CCSD(T) against ωB97M-V": {"on_each_member's_sign": {"agree": 2, "disagree": 0}, "on_each_pair's_order": {"agree": 0, "disagree": 0, "too_close_to_tell": 1}, "mean_difference": 9.2, "mean_absolute_difference_as_percent_of_the_mean_size": 9.5, "mean_absolute_difference_in_changes_between_members_as_percent_of_their_mean_size": null}}}]}